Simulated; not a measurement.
{"property": "cleavage with guests", "host": "MoSi2", "host_structure": "C11b", "plane": "(0 0 1)", "guest": "C on Si sites", "coverage": "2.44 per nm², which is 1 in 4 of the plane's own cells", "series": ["The cleavage of C11b MoSi2 on (0 0 1), with guests on Si sites, 1 in 4 cells", "The cleavage of C11b MoSi2 on (0 0 1), with C on Si sites"], "definition": "The guests lie in an ordered sheet at the cut. The work of separation is the energy to part the crystal at a cut, per unit area, and so is the sum of the two new faces' energies. The rigid one moves the two sides apart with no atom relaxed, and the traction is its slope with the opening. The relaxed work's change for each guest is the guest's energy on the new face less that in the crystal, which is the segregation energy in Rice and Wang's theory of embrittlement. A negative one weakens the crystal. The number of guests is fixed, as in a fast fracture, and every cell is neutral. The relaxed work takes them from their lowest form in the crystal to their lowest on a face, and the rigid one parts the crystal as it has relaxed around them. The rigid values are those of one cut. The cut one layer further along, or one that leaves the guests on the other half, can be weaker. Other defects of the same atoms in the crystal, such as an interstitial guest beside a vacancy, weren't searched, and may be lower. The z axis is the plane's normal, so a slab's upper face is (0 0 1).", "method": "r²SCAN in VASP 6.6.1 (a patched build), on 36 sites that are 11.7 Å thick, in a cell of 6.40 × 6.40 Å, with about 12.5 Å of vacuum once they're apart. The learned potential PET-MAD ranked the plane's cuts, of which r²SCAN's lowest was taken, and searched the clean faces for a reconstruction in this cell. It then relaxed the guest from the faces' outermost Si sites, and from each sort of Si site in the crystal, in 22 relaxations. r²SCAN relaxed the lowest forms, and every value and structure here is DFT's. In the crystal the plane's lattice and the cell's lean were held, and its height relaxed on the coarser mesh, so the traction at no opening isn't quite zero. Moments were tried with the guest in the crystal and on a face. In the guest's relaxations, the host's own atoms were given moments only on a face whose clean form has some. Proposed forms in which a layer peels off were left out, since in a metastable crystal they begin another phase. So were clean faces on which the search's heat or hard shakes had put an atom on another element's site, or sunk one metal below another, which takes diffusion. The slab's middle, with 12 of its atoms, was held as in the crystal. The rest was relaxed on 16 k-points, and the energy is on 49 k-points, with Methfessel–Paxton smearing of 0.2 eV and, where its faces differ, a dipole correction. A relaxation had that only if the slab has a gap and its two vacuum levels differ by over 1 eV. The closed cell has the same points in the plane, and its cut was opened by lengthening its third vector, with fewer points along that as it opens, which can move the curve's tail by up to 3% of the work. All values are from plane waves to 600 eV and the PAW datasets Mo_sv_GW, Si and C_GW_new. Stresses were corrected for the basis's Pulay stress. Moments, parallel on each face, were tried on any d elements among the atoms that lose bonds. A magnetic state is given if it's over 4 meV lower, so where moments are just setting in, a traction can be too high by a few per cent of the peak. PBEsol, RPBE and r²SCAN+rVV10 repeated the key energies, and the traction at r²SCAN's peak, as single points on its structures, strained to their own lattices, but for r²SCAN+rVV10, which is on r²SCAN's. The other functionals had the starting moments of r²SCAN's magnetic states, and tried no others. Bader's charges are from critic2. Neighbours are listed out to 3.14 Å, or to 1.22 times the nearest one's distance if that is more, and gaps are those on the k-mesh. There is no spin–orbit coupling, zero-point motion or temperature.", "known_errors": "Values of this sort haven't been checked against measurements. In a few tests, a finer k-mesh, a thicker slab or single points in a second code, our DFT code, moved a guest's change in the relaxed work by about 0.01 eV, or under 1% of its cell's work. A harder search of 9 random cases moved none by over 0.01 eV. Those forms are included, but a face, or a guest on a site, may have a lower one too. The changes in the rigid work and the traction depend far more on the guest's form, and on how it lies to the cut: with N in AlN, two equally low forms give the first as 0.0 and −1.0 eV. ", "change_in_the_relaxed_work_eV_per_guest": {"r2SCAN": -2.31, "PBEsol": -2.2, "RPBE": -2.2, "r2SCAN+rVV10": -2.31}, "agreement_on_that_change": "The methods agree on the sign. They span 0.11 eV, or 5% of their mean size.", "change_in_the_relaxed_work_percent": {"r2SCAN": -18.3, "PBEsol": -16.4, "RPBE": -19.4, "r2SCAN+rVV10": -16.5}, "change_in_the_rigid_work_eV_per_guest": {"r2SCAN": -1.94, "PBEsol": -1.8, "RPBE": -1.82, "r2SCAN+rVV10": -1.94}, "change_in_the_peak_traction_percent": {"r2SCAN": -12.1, "PBEsol": -10.0, "RPBE": -11.8, "r2SCAN+rVV10": -11.6}, "agreement_on_the_traction's_change": "The methods agree on the sign. They span 2.1 percentage points, or 18% of their mean size.", "relaxed_work_of_separation_J_per_m2": {"with_guests": {"r2SCAN": 4.02, "PBEsol": 4.41, "RPBE": 3.5, "r2SCAN+rVV10": 4.57}, "clean": {"r2SCAN": 4.93, "PBEsol": 5.27, "RPBE": 4.35, "r2SCAN+rVV10": 5.48}}, "peak_traction_GPa": {"with_guests": {"r2SCAN": 31.1, "PBEsol": 32.3, "RPBE": 28.4, "r2SCAN+rVV10": 32.1}, "clean": {"r2SCAN": 35.4, "PBEsol": 35.8, "RPBE": 32.2, "r2SCAN+rVV10": 36.3}}, "cut": {"bonds_broken_in_the_cell": "8 Mo–Si of 2.62 Å, 16 Si–Si of 2.63 Å", "outermost_atoms": "4 Si on both faces", "gap_between_its_atomic_planes_ang": 1.33}, "perfect_crystal_r2SCAN": {"space_group": "I4/mmm (139)", "conventional_cell_to_which_the_indices_refer": {"a_ang": 3.202, "c_ang": 7.817}, "atoms": [{"element": "Si", "neighbours_ang": "1 Si at 2.575, 4 Mo at 2.605, 1 Mo at 2.621, 4 Si at 2.628", "bader_charge_e": -0.05}, {"element": "Mo", "neighbours_ang": "8 Si at 2.605, 2 Si at 2.621", "bader_charge_e": 0.09}]}, "guest_in_the_crystal_r2SCAN": {"distance_from_the_cut's_middle_ang": 1.18, "neighbours_ang": "1 Si at 2.102, 4 Mo at 2.349, 4 Si at 2.878", "bader_charge_e": -1.22, "expansion_along_the_normal_ang": -0.02, "starts_on_the_coarser_mesh": [{"start": "one of the search's", "ended": "as the one given"}], "structure": {"cell_ang": [[6.404, 0.0, 0.0], [0.0, 6.404, 0.0], [-1.601, -1.601, 11.709]], "atoms_ang": ["Si -0.030 -0.030 0.669", "Mo 1.601 -1.600 1.964", "Si 0.003 0.003 3.245", "Si 1.601 -1.601 4.583", "Mo 3.200 -3.204 5.859", "Si 1.599 -1.599 7.156", "Si 3.203 -3.201 8.447", "Mo 4.773 -4.773 9.785", "Si -0.029 3.231 0.669", "Mo 1.601 1.601 1.947", "Si 0.003 3.199 3.245", "Si 1.601 1.601 4.575", "Mo 3.200 0.002 5.879", "Si 1.599 1.599 7.156", "Si 3.203 -0.001 8.490", "Mo 4.773 -1.631 9.786", "Si 3.202 0.000 11.071", "Si 3.231 -0.029 0.669", "Mo 4.803 -1.601 2.013", "Si 3.199 0.003 3.245", "Si 4.803 -1.601 4.569", "Mo 6.406 -3.204 5.879", "Si 4.805 -1.599 7.152", "Si 6.404 -3.201 8.490", "Mo 8.035 -4.773 9.783", "Si 6.404 -3.202 11.071", "Si 3.231 3.231 0.669", "Mo 4.804 1.601 1.964", "Si 3.199 3.199 3.243", "Si 4.803 1.601 4.583", "Mo 6.406 0.002 5.874", "Si 4.805 1.599 7.156", "Si 6.403 -0.001 8.485", "Mo 8.036 -1.631 9.785", "Si 6.404 0.000 11.056", "C 3.203 -3.202 10.549"]}}, "guest_on_a_face_r2SCAN": {"face": "upper", "height_over_the_host's_outermost_atom_ang": -0.84, "neighbours_ang": "1 Si at 1.894, 4 Mo at 2.234", "bader_charge_e": -1.6, "work_function_eV": {"upper_face": 4.91, "lower_face": 4.6}, "starts_on_the_coarser_mesh": [{"start": "one of the search's", "ended": "as the one given"}], "structure": {"cell_ang": [[6.404, 0.0, 0.0], [0.0, 6.404, 0.0], [0.0, 0.0, 22.9]], "atoms_ang": ["Si 0.001 0.000 6.352", "Mo 1.602 -1.602 7.577", "Si 0.001 0.000 8.842", "Si 1.602 -1.601 10.159", "Mo 3.203 -3.202 11.446", "Si 1.602 -1.601 12.734", "Si 3.203 -3.202 13.901", "Mo 4.748 -4.748 15.332", "Si 0.001 3.202 6.360", "Mo 1.602 1.601 7.577", "Si 0.001 3.202 8.846", "Si 1.602 1.601 10.159", "Mo 3.203 0.000 11.446", "Si 1.602 1.601 12.734", "Si 3.203 0.000 14.065", "Mo 4.748 -1.657 15.332", "Si 3.203 0.000 16.633", "Si 3.203 0.000 6.360", "Mo 4.804 -1.602 7.577", "Si 3.203 0.000 8.846", "Si 4.804 -1.601 10.159", "Mo 6.405 -3.202 11.446", "Si 4.804 -1.601 12.734", "Si 6.405 -3.202 14.065", "Mo 8.062 -4.748 15.332", "Si 6.405 -3.202 16.633", "Si 3.203 3.202 6.347", "Mo 4.804 1.601 7.577", "Si 3.203 3.202 8.834", "Si 4.804 1.601 10.159", "Mo 6.405 0.000 11.446", "Si 4.804 1.601 12.734", "Si 6.405 0.000 14.053", "Mo 8.062 -1.657 15.332", "Si 6.405 0.000 16.547", "C 3.203 -3.202 15.796"]}}, "clean_slab_r2SCAN": {"work_function_eV": 4.6, "largest_move_from_the_crystal's_sites_ang": 0.11}, "rigid_opening_with_guests_r2SCAN": {"columns": ["opening_ang", "energy_J_per_m2", "traction_GPa"], "rows": ["0 | 0.0 | -0.02", "0.25 | 0.36 | 24.4", "0.45 | 0.921 | 30.4", "0.56 | 1.26 | 31.1", "0.65 | 1.538 | 30.7", "0.9 | 2.267 | 27.1", "1.4 | 3.335 | 15.1", "2.2 | 3.991 | 4.03", "apart | 4.281 | –"]}, "rigid_opening_clean_r2SCAN": {"columns": ["opening_ang", "energy_J_per_m2", "traction_GPa"], "rows": ["0 | 0.0 | 0.0", "0.25 | 0.401 | 27.4", "0.45 | 1.034 | 34.5", "0.58 | 1.489 | 35.4", "0.65 | 1.736 | 35.1", "0.9 | 2.577 | 31.8", "1.4 | 3.857 | 18.7", "2.2 | 4.687 | 5.09", "apart | 5.039 | –"]}, "run_times": ["r²SCAN relaxation of the crystal, in VASP (3 atoms): 440 s on 16 vCPUs (AMD EPYC).", "a search of cuts and their faces on the learned potential PET-MAD (9 atoms): 59 s on 16 vCPUs (Intel Xeon).", "r²SCAN relaxation of a slab, in VASP (9 atoms): 159 s on 16 vCPUs (Intel Xeon).", "r²SCAN trial of moments, in VASP (9 atoms): 284 s on 16 vCPUs (AMD EPYC).", "r²SCAN relaxation of a slab, from a shake, in VASP (9 atoms): 330 s on 16 vCPUs (AMD EPYC).", "a search of faces in a wider cell on the learned potential PET-MAD (36 atoms): 459 s on 16 vCPUs (AMD EPYC).", "r²SCAN relaxation of a slab, in VASP, 2 runs (36 atoms): 299 to 629 s each on 32 vCPUs (AMD EPYC).", "r²SCAN trial of moments, in VASP, 3 runs (36 atoms): 586 to 1,728 s each on 32 vCPUs (AMD EPYC, Intel Xeon).", "r²SCAN relaxation of a slab, from a shake, in VASP (36 atoms): 1,895 s on 32 vCPUs (AMD EPYC).", "a search of a guest's sites on the learned potential PET-MAD (36 atoms): 95 s on 16 vCPUs (AMD EPYC).", "r²SCAN single point of the closed cell, in VASP, 3 runs (36 atoms): 225 to 624 s each on 32 vCPUs (AMD EPYC, Intel Xeon).", "r²SCAN single point of a slab, in VASP, 5 runs (36 atoms): 482 to 2,821 s each on 32 vCPUs (AMD EPYC, Intel Xeon).", "r²SCAN single point of a partly opened cut, in VASP, 14 runs (36 atoms): 519 to 1,077 s each on 32 vCPUs (AMD EPYC, Intel Xeon).", "PBEsol relaxation of the crystal, in VASP (3 atoms): 74 s on 16 vCPUs (AMD EPYC).", "PBEsol single point of the closed cell, in VASP, 2 runs (36 atoms): 270 to 348 s each on 32 vCPUs (AMD EPYC, Intel Xeon).", "PBEsol single point of a slab, in VASP, 4 runs (36 atoms): 273 to 463 s each on 32 vCPUs (AMD EPYC).", "PBEsol single point of a partly opened cut, in VASP, 2 runs (36 atoms): 374 to 464 s each on 32 vCPUs (AMD EPYC).", "RPBE relaxation of the crystal, in VASP (3 atoms): 117 s on 16 vCPUs (AMD EPYC).", "RPBE single point of the closed cell, in VASP, 2 runs (36 atoms): 337 to 439 s each on 32 vCPUs (AMD EPYC).", "RPBE single point of a slab, in VASP, 4 runs (36 atoms): 337 to 747 s each on 32 vCPUs (AMD EPYC).", "RPBE single point of a partly opened cut, in VASP, 2 runs (36 atoms): 376 to 618 s each on 32 vCPUs (AMD EPYC, Intel Xeon).", "r²SCAN+rVV10 single point of the closed cell, in VASP, 2 runs (36 atoms): 371 to 557 s each on 32 vCPUs (AMD EPYC, Intel Xeon).", "r²SCAN+rVV10 single point of a slab, in VASP, 4 runs (36 atoms): 496 to 996 s each on 32 vCPUs (AMD EPYC, Intel Xeon).", "r²SCAN+rVV10 single point of a partly opened cut, in VASP, 2 runs (36 atoms): 529 to 942 s each on 32 vCPUs (AMD EPYC).", "r²SCAN relaxation of the crystal with its guest, in VASP (36 atoms): 1,068 s on 32 vCPUs (AMD EPYC)."]}